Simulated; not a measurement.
{"formula": "Ba2PoO4", "space_group": "I4/mmm", "property": "band gap", "method": {"name": "HSE06, without phonons or spin–orbit coupling, but for the values that name the coupling", "program": "our DFT code", "known_error": "We have no test against measurement on compounds of Po or At, and in our tests on 56 of Tl, Pb or Bi, HSE06 without spin–orbit coupling missed the measured gap by 0.5 eV on average, and was usually too wide."}, "notes": ["The change that spin–orbit coupling makes to the gap is from HSE06 made self-consistent with it.", "The gap with the coupling is the one to compare with measurement.", "In our tests on 16 gaps under 4 eV, HSE06 with the coupling was 0.2 eV narrower than measured on average, and it can be 1 eV narrower in an ionic crystal.", "Coordinates of k are in the reciprocal axes of the conventional cell.", "The remaining notes are on the crystal's structure and ground state.", "Nearly all the compounds of Po from which the hull is built are copies of like elements' compounds, so a missing competing phase is likelier than usual.", "The ground state's two gaps alone don't show whether spin–orbit coupling has inverted the bands."], "caution": "Some of these results are doubtful; see the notes after them.", "values": {"band_gap_eV": 0.92, "gap_type": "direct", "valence_top_at": "zone-boundary point k = (0.5, 0.5, 0)", "conduction_bottom_at": "zone-boundary point k = (0.5, 0.5, 0)", "least_direct_gap_eV": 0.92, "band_gap_with_spin_orbit_eV": 0.19, "least_direct_gap_with_spin_orbit_eV": 0.19}, "structure": {"cell": {"a": 4.408, "c": 13.517}, "sites": [["Ba", "4e", 0, 0, 0.3527], ["Po", "2a", 0, 0, 0], ["O", "4c", 0, 0.5, 0], ["O", "4e", 0, 0, 0.1672]], "relaxed_in": "r²SCAN", "starting_structure": "a guess, made by putting other elements into another crystal's structure, with its cell estimated from like compounds, by learned potentials and a fit to DFT's volumes"}, "ground_state": {"method": "r²SCAN", "program": "our DFT code", "energy_above_hull_meV_per_atom": 4, "band_gap_eV": 0.57, "band_gap_with_spin_orbit_eV": 0.33, "magnetic_order": "none"}, "notes_on_the_results": {"notes": ["In so narrow a gap the coupling may have inverted the bands, which this calculation doesn't check.", "The remaining notes are on the crystal's structure and ground state.", "An estimate puts this formula's other structure higher. It rests on a stored DFT result in VASP's r²SCAN, shifted by a fit to the scale of our DFT code's r²SCAN. Only the shift depends on a structure that a learned potential relaxed."]}, "run_times": {"this_property": ["Our DFT code, HSE06 single point with band energies (7 atoms, 147 k-points, bands at 2 k-points): 29 s on 16 vCPUs (Intel Xeon).", "Our DFT code, HSE06+SOC single point with band energies (7 atoms, 147 k-points, bands at 3 k-points): 4.5 min on 16 vCPUs (Intel Xeon).", "Together these used 79 vCPU-minutes."]}}